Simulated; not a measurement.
{"material": "P2₁/c As₂S₃(010) on P4₂/mnm MnF₂(100)", "family": "junctions of semiconductors and insulators", "design": {"substrate": "MnF2", "film": "As2S3", "fit": 1}, "method": "One abrupt interface between two stoichiometric slabs in vacuum, at 0 K, with the film strained to the substrate. Indices are on the axes of each space group's standard setting. Each crystal was relaxed beforehand in r²SCAN+rVV10 in VASP. The learned potential PET-MAD ranked its faces and endings, and with D3 chose the arrangement, and but for magnetic metals and some other magnets set the film's thinning and inner displacements and each slab's far face, which DFT holds as they are. r²SCAN+rVV10 in our DFT code (PAW, 480 eV, dipole correction) relaxed up to 6 Å on each side of the interface, and the same atoms of each slab alone, for up to three pairs of endings. The values are those of the pair with the highest work of separation less the cost of its two cuts, which is the potential's less what the bare slabs gain in DFT. Band edges are those of the unstrained bulk crystals in HSE06, plus any spin–orbit shift from r²SCAN in VASP, lined up by the atoms' potentials in each slab's middle, and followed to the interface along any field there.", "check_against_measurements": {"summary": "The valence offsets were compared with published measurements on 103 pairs, whatever face was measured, and the conduction offsets on 40, many of them derived from measured gaps. They were 0.91 and 0.93 eV off (root mean square). Half of the valence offsets were within 0.38 eV, but 19 missed by over 1 eV, and the worst by 3.9 eV. Sorted afterwards, those with a face that is said to be made neutral by a partly filled plane, or with a warning of a field, did no better than predicting no change, and those with a gap of over 6 eV were about 1.2 eV off. The work and the dipole are unchecked. About a fifth of the library was added after this comparison: most of its magnets, ordered alloys and semimetals, every crystal of over 24 atoms, and those with Pr, Nd or a noble gas.", "properties": {"valence offset": {"bar": "missed, with a mean error in a change of 0.92 eV, against a bar of 0.35 and 1.76 for predicting no change", "least_change_taken_as_resolved": "0.95 eV"}, "conduction offset": {"bar": "missed, with a mean error in a change of 0.70 eV, against a bar of 0.35 and 1.42 for predicting no change", "least_change_taken_as_resolved": "0.95 eV"}}}, "warnings": ["HSE06 can miss a magnet's gap by over 1 eV. It makes those of iron(III)'s and chromium(III)'s oxides too wide, and those of manganese(II)'s compounds too narrow.", "Nothing tests how far the two crystals would react in time, or whether this interface could be grown. Other faces, endings or oxygen contents can give very different values."], "substrate": {"formula": "MnF2", "space_group": "P4_2/mnm", "lattice_lengths_A": [4.835, 4.835, 3.29], "face": "(100)", "cells_in_the_ending": 1, "outer_planes_before_relaxing": "F, Mn at 0.9 Å, F at 1.9 Å, F at 2.4 Å", "on_the_relaxed_bare_face": "each element's outermost atom lies at a depth of 0.0 Å for F and 0.9 Å for Mn", "space_group_note": "The group is that without the spins. The cell was relaxed in a magnetic order of lower symmetry.", "hse06_gap_eV": 4.82, "r2scan_rvv10_gap_without_spin_orbit_coupling_eV": 2.88, "spin_orbit_coupling_included": false, "bare_ionisation_energy_eV": 7.56, "bare_electron_affinity_eV": 2.75}, "film": {"formula": "As2S3", "space_group": "P2_1/c", "lattice_lengths_A": [4.258, 9.609, 12.206], "face": "(010)", "cells_in_the_ending": 1, "outer_planes_before_relaxing": "S₂, As₂S at 0.9 Å, As₂S at 2.0 Å, S₂ at 2.7 Å", "on_the_relaxed_bare_face": "each element's outermost atom lies at a depth of 0.0 Å for S and 0.7 Å for As", "note": "The lattice lengths are the unstrained crystal's, and the bare levels the strained film's.", "hse06_gap_eV": 2.7, "r2scan_rvv10_gap_without_spin_orbit_coupling_eV": 2.06, "spin_orbit_coupling_included": true, "bare_ionisation_energy_eV": 6.29, "bare_electron_affinity_eV": 3.59}, "fit": "2 cells of As₂S₃(010) on 6 of MnF₂(100), with [100] along [01-2], in 95.4 Å² and 224 atoms; the film is strained by +2.2% and −4.5% in the plane and +0.2% along its normal", "values": {"valence_offset_eV": 0.77, "conduction_offset_eV": -1.34, "work_of_separation_J_per_m2": 0.28, "shortest_distance_across_A": 2.8, "interface_dipole_eV": -0.5, "alignment": "straddling (type I), with the lower conduction edge in As₂S₃ and the higher valence edge in As₂S₃"}, "standard_errors": {}, "definitions": {"valence_offset_eV": "The film's valence edge less the substrate's.", "conduction_offset_eV": "The film's conduction edge less the substrate's.", "work_of_separation_J_per_m2": "The energy to part the interface into two relaxed slabs, with the film still strained.", "shortest_distance_across_A": "The shortest distance between an atom of the substrate and one of the film.", "interface_dipole_eV": "How far joining raises the film's levels against the substrate's, from where a common vacuum level puts them."}, "search": ["the learned potential PET-MAD, with D3's dispersion, relaxed 32 placings, and has a work of separation of 0.34 J/m² for this one", "MnF₂ ends, before relaxing and in one cell of its face, in F, Mn at 0.9 Å, F at 1.9 Å, F at 2.4 Å", "As₂S₃ ends, before relaxing and in one cell of its face, in S₂, As₂S at 0.9 Å, As₂S at 2.0 Å, S₂ at 2.7 Å", "the potential has no spin, and was given Zn in place of Mn", "in the search, magnetic MnF₂ kept its bulk's structure throughout"], "other_endings": [], "bonding": "shortest distance across 2.80 Å (S–F, the film's atom first); contacts within 1.17 times their covalent radii and 0.7 Å of both atoms' shortest: none", "magnetism": ["bulk MnF₂ is antiferromagnetic, with 4.6 µB on Mn, which came lowest from 7 collinear starts in VASP's r²SCAN before it was relaxed, by 15 meV for each magnetic atom; longer and non-collinear orders weren't tried, and the real crystal's may differ", "in our DFT code's spheres, which differ from VASP's, its magnetic atoms nearest the interface have 4.1 µB on Mn, against 4.1 µB on Mn at the bare face; inside the slab they have 4.2 µB on Mn", "MnF₂'s cells are counted as magnetic ones, and its slab's moments needn't cancel", "with spins started as in the bulk, the joined cell has 0.0 µB, and its parts 0.0"], "moments_of_the_structures_atoms_bohr_magnetons": [-0.07, -4.18, -0.02, 0.02, 4.2, 0.03, -0.03, -4.2, -0.03, 0.03, 4.2, 0.03, -0.03, -4.2, -0.03, 0.03, 4.2, 0.03, -0.03, -4.21, -0.01, 0.02, 4.08, 0.08, -0.07, -4.18, -0.02, 0.02, 4.2, 0.03, -0.03, -4.2, -0.03, 0.03, 4.2, 0.03, -0.03, -4.2, -0.03, 0.03, 4.2, 0.03, -0.03, -4.18, -0.02, 0.02, 4.11, 0.08, -0.07, -4.18, -0.02, 0.02, 4.2, 0.03, -0.03, -4.2, -0.03, 0.03, 4.2, 0.03, -0.03, -4.2, -0.03, 0.03, 4.2, 0.03, -0.03, -4.21, -0.02, 0.02, 4.11, 0.08, -0.07, -4.18, -0.02, 0.02, 4.2, 0.03, -0.03, -4.2, -0.03, 0.03, 4.2, 0.03, -0.03, -4.2, -0.03, 0.03, 4.2, 0.03, -0.03, -4.2, -0.01, 0.01, 4.06, 0.08, -0.07, -4.18, -0.02, 0.02, 4.2, 0.03, -0.03, -4.2, -0.03, 0.03, 4.2, 0.03, -0.03, -4.2, -0.03, 0.03, 4.2, 0.03, -0.03, -4.2, -0.02, 0.02, 4.08, 0.08, -0.07, -4.18, -0.02, 0.02, 4.2, 0.03, -0.03, -4.2, -0.03, 0.03, 4.2, 0.03, -0.03, -4.2, -0.03, 0.03, 4.2, 0.03, -0.03, -4.22, -0.02, 0.02, 4.1, 0.08, -0.0, -0.0, 0.0, 0.0, -0.0, -0.0, 0.0, 0.0, -0.0, -0.0, 0.0, 0.0, 0.0, 0.0, 0.0, 0.0, 0.0, 0.0, -0.0, 0.0, 0.0, 0.0, 0.0, 0.0, 0.0, 0.0, 0.0, 0.0, 0.0, 0.0, 0.0, 0.0, 0.0, 0.0, 0.0, 0.0, 0.0, 0.0, 0.0, 0.0, -0.0, -0.0, 0.0, 0.0, -0.0, -0.0, 0.0, 0.0, -0.0, -0.0, -0.0, 0.0, 0.0, 0.0, 0.0, 0.0, 0.0, 0.0, 0.0, 0.0, 0.0, 0.0, 0.0, 0.0, 0.0, 0.0, 0.0, 0.0, 0.0, 0.0, 0.0, 0.0, 0.01, 0.01, 0.0, 0.0, 0.0, 0.0, 0.0, 0.0], "structure": {"cell_A": [[6.579, 4.835, 0.0], [-6.579, 9.671, 0.0], [0.0, 0.0, 51.2]], "symbols": "F Mn F F Mn F F Mn F F Mn F F Mn F F Mn F F Mn F F Mn F F Mn F F Mn F F Mn F F Mn F F Mn F F Mn F F Mn F F Mn F F Mn F F Mn F F Mn F F Mn F F Mn F F Mn F F Mn F F Mn F F Mn F F Mn F F Mn F F Mn F F Mn F F Mn F F Mn F F Mn F F Mn F F Mn F F Mn F F Mn F F Mn F F Mn F F Mn F F Mn F F Mn F F Mn F F Mn F F Mn F F Mn F F Mn F F Mn F F Mn F S S As As S S As As S S S S As As S S As As S S S S As As S S As As S S S S As As S S As As S S S S As As S S As As S S S S As As S S As As S S S S As As S S As As S S S S As As S S As As S S", "substrate_atoms": 144, "positions_from_the_learned_potential_A": [[-3.29, 6.31, 6.56], [-1.64, 7.25, 7.51], [-3.29, 8.2, 8.46], [-1.64, 5.78, 8.98], [-3.29, 9.67, 9.93], [-1.64, 8.72, 10.87], [-3.29, 6.31, 11.39], [-1.64, 7.25, 12.34], [-3.29, 8.2, 13.29], [-1.64, 5.78, 13.81], [-3.29, 9.67, 14.76], [-1.64, 8.72, 15.71], [-3.29, 6.31, 16.23], [-1.64, 7.25, 17.18], [-3.29, 8.2, 18.13], [-1.64, 5.78, 18.65], [-3.29, 9.67, 19.6], [-1.64, 8.72, 20.54], [-3.29, 6.31, 21.07], [-1.64, 7.25, 22.01], [-3.29, 8.2, 22.96], [-1.64, 5.78, 23.48], [-3.29, 4.84, 24.43], [-1.64, 8.72, 25.38], [-3.29, 11.14, 6.56], [-1.64, 12.09, 7.51], [3.29, 3.37, 8.46], [-1.64, 10.62, 8.98], [3.29, 4.84, 9.93], [4.93, 3.89, 10.87], [-3.29, 11.14, 11.39], [-1.64, 12.09, 12.34], [3.29, 3.37, 13.29], [-1.64, 10.62, 13.81], [3.29, 4.84, 14.76], [4.93, 3.89, 15.71], [-3.29, 11.14, 16.23], [-1.64, 12.09, 17.18], [3.29, 3.37, 18.13], [-1.64, 10.62, 18.65], [3.29, 4.84, 19.6], [4.93, 3.89, 20.54], [-3.29, 11.14, 21.07], [-1.64, 12.09, 22.01], [3.29, 3.37, 22.96], [-1.64, 10.62, 23.48], [-3.29, 9.67, 24.43], [4.93, 3.89, 25.38], [-0.0, 1.47, 6.56], [1.64, 2.42, 7.51], [0.0, 3.37, 8.46], [-4.93, 10.62, 8.98], [-0.0, 4.84, 9.93], [1.64, 3.89, 10.87], [-0.0, 1.47, 11.39], [1.64, 2.42, 12.34], [0.0, 3.37, 13.29], [-4.93, 10.62, 13.81], [-0.0, 4.84, 14.76], [1.64, 3.89, 15.71], [-0.0, 1.47, 16.23], [1.64, 2.42, 17.18], [0.0, 3.37, 18.13], [-4.93, 10.62, 18.65], [-0.0, 4.84, 19.6], [1.64, 3.89, 20.54], [0.0, 1.47, 21.07], [1.64, 2.42, 22.01], [-0.0, 3.37, 22.96], [-4.93, 10.62, 23.48], [0.0, 0.0, 24.43], [1.64, 3.89, 25.38], [0.0, 6.31, 6.56], [1.64, 7.25, 7.51], [0.0, 8.2, 8.46], [1.64, 5.78, 8.98], [-0.0, 9.67, 9.93], [1.64, 8.72, 10.87], [0.0, 6.31, 11.39], [1.64, 7.25, 12.34], [0.0, 8.2, 13.29], [1.64, 5.78, 13.81], [-0.0, 9.67, 14.76], [1.64, 8.72, 15.71], [0.0, 6.31, 16.23], [1.64, 7.25, 17.18], [0.0, 8.2, 18.13], [1.64, 5.78, 18.65], [-0.0, 9.67, 19.6], [1.64, 8.72, 20.54], [0.0, 6.31, 21.07], [1.64, 7.25, 22.01], [0.0, 8.2, 22.96], [1.64, 5.78, 23.48], [-0.0, 4.84, 24.43], [1.64, 8.72, 25.38], [0.0, 11.14, 6.56], [-4.93, 7.25, 7.51], [0.0, 13.04, 8.46], [1.64, 10.62, 8.98], [0.0, 0.0, 9.93], [-4.93, 8.72, 10.87], [0.0, 11.14, 11.39], [-4.93, 7.25, 12.34], [0.0, 13.04, 13.29], [1.64, 10.62, 13.81], [0.0, 0.0, 14.76], [-4.93, 8.72, 15.71], [0.0, 11.14, 16.23], [-4.93, 7.25, 17.18], [0.0, 13.04, 18.13], [1.64, 10.62, 18.65], [0.0, 0.0, 19.6], [-4.93, 8.72, 20.54], [0.0, 11.14, 21.07], [-4.93, 7.25, 22.01], [0.0, 13.04, 22.96], [1.64, 10.62, 23.48], [-0.0, 9.67, 24.43], [-4.93, 8.72, 25.38], [3.29, 6.31, 6.56], [-1.64, 2.42, 7.51], [3.29, 8.2, 8.46], [4.93, 5.78, 8.98], [3.29, 9.67, 9.93], [-1.64, 3.89, 10.87], [3.29, 6.31, 11.39], [-1.64, 2.42, 12.34], [3.29, 8.2, 13.29], [4.93, 5.78, 13.81], [3.29, 9.67, 14.76], [-1.64, 3.89, 15.71], [3.29, 6.31, 16.23], [-1.64, 2.42, 17.18], [3.29, 8.2, 18.13], [4.93, 5.78, 18.65], [-3.29, 4.84, 19.6], [-1.64, 3.89, 20.54], [3.29, 6.31, 21.07], [-1.64, 2.42, 22.01], [3.29, 8.2, 22.96], [4.93, 5.78, 23.48], [3.29, 4.84, 24.43], [-1.64, 3.89, 25.38], [-1.7, 10.13, 44.64], [1.2, 5.81, 44.53], [-3.82, 10.6, 43.92], [0.94, 3.64, 43.82], [-2.01, 6.62, 43.66], [2.93, 3.0, 42.86], [-3.99, 7.27, 42.66], [-2.19, 4.59, 42.6], [-3.72, 9.44, 41.98], [-0.07, 4.09, 41.84], [-1.84, 7.09, 39.84], [1.79, 1.78, 39.66], [0.28, 6.63, 39.07], [2.08, 3.94, 38.97], [-4.83, 8.22, 38.84], [0.1, 4.59, 37.99], [-2.85, 7.56, 37.85], [-4.65, 10.25, 37.75], [-3.13, 5.41, 37.16], [-0.19, 1.05, 36.98], [-1.55, 10.21, 35.02], [1.4, 5.84, 34.84], [-3.66, 10.68, 34.25], [1.12, 3.69, 34.13], [-1.84, 6.65, 34.01], [3.1, 3.03, 33.16], [-3.82, 7.32, 33.03], [-2.02, 4.62, 32.92], [-3.54, 9.47, 32.33], [0.09, 4.16, 32.15], [-1.76, 7.11, 30.22], [1.94, 1.74, 30.02], [0.41, 6.63, 29.55], [2.27, 3.93, 29.47], [-4.68, 8.27, 29.09], [0.32, 4.63, 28.44], [-2.64, 7.7, 28.2], [-4.47, 10.32, 28.04], [-2.9, 5.58, 27.38], [0.03, 1.18, 27.25], [-4.99, 7.71, 44.64], [-2.09, 3.39, 44.53], [-0.53, 13.02, 43.92], [4.23, 6.06, 43.82], [1.28, 9.04, 43.66], [-0.36, 0.58, 42.86], [-0.7, 9.69, 42.66], [1.1, 7.0, 42.6], [-0.43, 11.86, 41.98], [3.22, 6.51, 41.84], [1.45, 9.51, 39.84], [5.08, 4.2, 39.66], [3.57, 9.05, 39.07], [5.37, 6.35, 38.97], [-1.54, 10.64, 38.84], [3.39, 7.01, 37.99], [0.44, 9.98, 37.85], [-1.36, 12.67, 37.75], [0.16, 7.82, 37.16], [3.1, 3.47, 36.98], [-4.84, 7.79, 35.02], [-1.89, 3.43, 34.84], [-0.37, 13.09, 34.25], [4.41, 6.11, 34.13], [1.45, 9.07, 34.01], [-0.19, 0.62, 33.16], [-0.53, 9.74, 33.03], [1.27, 7.04, 32.92], [-0.25, 11.89, 32.33], [3.38, 6.57, 32.15], [1.68, 9.61, 30.07], [5.36, 4.32, 30.01], [-2.81, 4.27, 29.25], [-1.02, 1.63, 29.22], [-1.33, 10.67, 29.14], [3.55, 7.05, 28.24], [0.59, 9.94, 28.11], [-1.16, 12.78, 28.1], [0.32, 7.72, 27.6], [3.28, 3.54, 27.5]], "relaxed_positions_A": [[-3.29, 6.31, 6.56], [-1.64, 7.25, 7.51], [-3.29, 8.2, 8.46], [-1.64, 5.78, 8.98], [-3.29, 9.67, 9.93], [-1.64, 8.72, 10.87], [-3.29, 6.31, 11.39], [-1.64, 7.25, 12.34], [-3.29, 8.2, 13.29], [-1.64, 5.78, 13.81], [-3.29, 9.67, 14.76], [-1.64, 8.72, 15.71], [-3.29, 6.31, 16.23], [-1.64, 7.25, 17.18], [-3.29, 8.2, 18.13], [-1.64, 5.78, 18.65], [-3.29, 9.67, 19.6], [-1.64, 8.68, 20.53], [-3.29, 6.28, 21.11], [-1.64, 7.22, 22.03], [-3.26, 8.27, 22.94], [-1.66, 5.93, 23.69], [-3.26, 4.75, 24.55], [-1.62, 9.14, 25.48], [-3.29, 11.14, 6.56], [-1.64, 12.09, 7.51], [3.29, 3.37, 8.46], [-1.64, 10.62, 8.98], [3.29, 4.84, 9.93], [4.93, 3.89, 10.87], [-3.29, 11.14, 11.39], [-1.64, 12.09, 12.34], [3.29, 3.37, 13.29], [-1.64, 10.62, 13.81], [3.29, 4.84, 14.76], [4.93, 3.89, 15.71], [-3.29, 11.14, 16.23], [-1.64, 12.09, 17.18], [3.29, 3.37, 18.13], [-1.64, 10.62, 18.65], [3.29, 4.84, 19.6], [4.94, 3.86, 20.51], [-3.27, 11.1, 21.12], [-1.62, 12.14, 22.02], [3.28, 3.47, 22.83], [-1.63, 10.75, 23.54], [-3.27, 9.69, 24.44], [4.96, 3.77, 25.13], [0.0, 1.47, 6.56], [1.64, 2.42, 7.51], [0.0, 3.37, 8.46], [-4.93, 10.62, 8.98], [0.0, 4.84, 9.93], [1.64, 3.89, 10.87], [0.0, 1.47, 11.39], [1.64, 2.42, 12.34], [0.0, 3.37, 13.29], [-4.93, 10.62, 13.81], [0.0, 4.84, 14.76], [1.64, 3.89, 15.71], [0.0, 1.47, 16.23], [1.64, 2.42, 17.18], [0.0, 3.37, 18.13], [-4.93, 10.62, 18.65], [0.0, 4.84, 19.6], [1.65, 3.84, 20.48], [-0.03, 1.42, 21.12], [1.64, 2.41, 22.0], [0.0, 3.47, 22.82], [-4.94, 10.73, 23.62], [0.02, -0.03, 24.54], [1.61, 3.9, 25.16], [0.0, 6.31, 6.56], [1.64, 7.25, 7.51], [0.0, 8.2, 8.46], [1.64, 5.78, 8.98], [0.0, 9.67, 9.93], [1.64, 8.72, 10.87], [0.0, 6.31, 11.39], [1.64, 7.25, 12.34], [0.0, 8.2, 13.29], [1.64, 5.78, 13.81], [0.0, 9.67, 14.76], [1.64, 8.72, 15.71], [0.0, 6.31, 16.23], [1.64, 7.25, 17.18], [0.0, 8.2, 18.13], [1.64, 5.78, 18.65], [0.0, 9.67, 19.6], [1.64, 8.69, 20.53], [0.01, 6.25, 21.13], [1.65, 7.26, 22.05], [-0.03, 8.27, 22.91], [1.66, 5.93, 23.65], [-0.01, 4.77, 24.42], [1.6, 8.83, 25.27], [0.0, 11.14, 6.56], [-4.93, 7.25, 7.51], [0.0, 13.04, 8.46], [1.64, 10.62, 8.98], [0.0, 0.0, 9.93], [-4.93, 8.72, 10.87], [0.0, 11.14, 11.39], [-4.93, 7.25, 12.34], [0.0, 13.04, 13.29], [1.64, 10.62, 13.81], [0.0, 0.0, 14.76], [-4.93, 8.72, 15.71], [0.0, 11.14, 16.23], [-4.93, 7.25, 17.18], [0.0, 13.04, 18.13], [1.64, 10.62, 18.65], [0.0, 0.0, 19.6], [-4.93, 8.7, 20.54], [0.02, 11.11, 21.13], [-4.92, 7.27, 22.05], [0.05, 13.15, 22.92], [1.69, 10.78, 23.65], [0.01, 9.69, 24.39], [-4.85, 8.91, 25.44], [3.29, 6.31, 6.56], [-1.64, 2.42, 7.51], [3.29, 8.2, 8.46], [4.93, 5.78, 8.98], [3.29, 9.67, 9.93], [-1.64, 3.89, 10.87], [3.29, 6.31, 11.39], [-1.64, 2.42, 12.34], [3.29, 8.2, 13.29], [4.93, 5.78, 13.81], [3.29, 9.67, 14.76], [-1.64, 3.89, 15.71], [3.29, 6.31, 16.23], [-1.64, 2.42, 17.18], [3.29, 8.2, 18.13], [4.93, 5.78, 18.65], [-3.29, 4.84, 19.6], [-1.65, 3.86, 20.53], [3.29, 6.26, 21.12], [-1.66, 2.42, 22.06], [3.27, 8.31, 22.9], [4.93, 5.89, 23.66], [3.29, 4.74, 24.45], [-1.6, 3.8, 25.18], [-1.6, 10.13, 44.56], [1.3, 5.82, 44.44], [-3.72, 10.6, 43.83], [1.04, 3.65, 43.73], [-1.91, 6.62, 43.57], [3.03, 3.01, 42.78], [-3.89, 7.27, 42.58], [-2.09, 4.59, 42.52], [-3.62, 9.44, 41.9], [0.04, 4.1, 41.76], [-1.74, 7.1, 39.76], [1.89, 1.79, 39.58], [0.38, 6.63, 38.99], [2.18, 3.94, 38.88], [-4.72, 8.23, 38.75], [0.2, 4.6, 37.9], [-2.75, 7.57, 37.77], [-4.55, 10.26, 37.66], [-3.03, 5.41, 37.07], [-0.09, 1.06, 36.9], [-1.45, 10.21, 34.93], [1.51, 5.85, 34.76], [-3.56, 10.68, 34.17], [1.23, 3.7, 34.05], [-1.74, 6.66, 33.93], [3.21, 3.04, 33.07], [-3.71, 7.32, 32.95], [-1.91, 4.63, 32.84], [-3.44, 9.48, 32.25], [0.2, 4.16, 32.07], [-1.75, 7.09, 30.15], [1.91, 1.76, 29.94], [0.4, 6.61, 29.46], [2.25, 3.93, 29.35], [-4.69, 8.26, 29.08], [0.3, 4.62, 28.3], [-2.67, 7.66, 28.15], [-4.49, 10.3, 27.99], [-2.92, 5.53, 27.32], [0.01, 1.16, 27.18], [-4.89, 7.72, 44.56], [-1.99, 3.4, 44.44], [-0.43, 13.02, 43.83], [4.33, 6.07, 43.73], [1.38, 9.04, 43.57], [-0.26, 0.59, 42.78], [-0.6, 9.69, 42.58], [1.2, 7.01, 42.52], [-0.33, 11.86, 41.9], [3.33, 6.51, 41.76], [1.55, 9.52, 39.76], [5.18, 4.21, 39.58], [3.67, 9.05, 38.99], [5.47, 6.36, 38.88], [-1.44, 10.64, 38.75], [3.49, 7.01, 37.9], [0.54, 9.98, 37.77], [-1.26, 12.68, 37.66], [0.26, 7.83, 37.07], [3.2, 3.48, 36.9], [-4.74, 7.79, 34.93], [-1.78, 3.43, 34.76], [-0.27, 13.1, 34.17], [4.51, 6.12, 34.05], [1.55, 9.08, 33.93], [-0.08, 0.62, 33.07], [-0.42, 9.74, 32.95], [1.38, 7.05, 32.84], [-0.15, 11.9, 32.25], [3.49, 6.58, 32.07], [1.67, 9.61, 30.02], [5.33, 4.3, 29.95], [-2.83, 4.23, 29.2], [-1.06, 1.6, 29.16], [-1.36, 10.67, 29.14], [3.52, 7.03, 28.16], [0.54, 9.94, 28.09], [-1.19, 12.73, 28.04], [0.31, 7.73, 27.52], [3.27, 3.52, 27.38]], "largest_force_eV_per_A": 0.072}, "run_times": ["structure search with the learned potential PET-MAD and D3 (224 atoms): 462 s on 16 vCPUs (Intel Xeon).", "r²SCAN+rVV10 potentials and edges of a bulk crystal in our DFT code, 2 runs (6 to 20 atoms): 6 to 8 s each on 16 vCPUs (AMD EPYC).", "HSE06 band edges of a bulk crystal in our DFT code, 2 runs (6 to 20 atoms): 20 s each on 16 vCPUs (AMD EPYC, Intel Xeon).", "r²SCAN+rVV10 relaxation of a slab in our DFT code, 3 runs (80 to 224 atoms): 47 to 2,855 s each on 16 vCPUs (AMD EPYC).", "r²SCAN+rVV10 single point of a slab in our DFT code (224 atoms): 345 s on 60 vCPUs (Intel Xeon).", "r²SCAN+rVV10 single point of a slab in our DFT code, 2 runs (80 to 144 atoms): 78 to 906 s each on 16 vCPUs (Intel Xeon)."]}